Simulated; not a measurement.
{"formula": "Ca2Pd2Au", "space_group": "Immm", "property": "plasma frequency and Fermi velocity", "method": {"name": "r²SCAN", "program": "The DFT code and BoltzTraP2 26.3.1", "known_error": "In our tests on 28 metals, its plasma frequencies missed the measured ones by 13% in the median and were mostly too high, most of all in the magnets Fe and FeSn, at 1.7 and 2.6 times the measured."}, "notes": ["BoltzTraP2 interpolated the bands from 298 irreducible k-points. The sums over the Fermi surface are at 300 K, without spin–orbit coupling. The plasma frequency is Drude's, unscreened. All electrons are taken to have one mean free path λ, which isn't calculated. Correlations that make electrons heavier are left out."], "structure": {"cell": {"a": 4.546, "b": 5.673, "c": 8.355}, "sites": [["Ca", "4i", 0, 0, 0.2984], ["Pd", "4g", 0, 0.2659, 0], ["Au", "2b", 0, 0.5, 0.5]], "relaxed_in": "r²SCAN", "starting_structure": "a guess, made by putting other elements into another crystal's structure, and relaxing or resizing it with learned potentials"}, "values": {"plasma_frequency_eV": 4.66, "rms_fermi_velocity_1e5_m_per_s": 7.78, "resistivity_times_mean_free_path_1e-16_ohm_m2": 17.9, "lowest_plasma_frequency_eV": 3.98, "highest_plasma_frequency_eV": 5.25, "resistivity_times_mean_free_path_along_best_axis_1e-16_ohm_m2": 14.0, "resistivity_times_mean_free_path_along_worst_axis_1e-16_ohm_m2": 24.4}, "ground_state": {"method": "r²SCAN", "program": "dft", "energy_above_hull_meV_per_atom": 7, "magnetic_order": "none"}, "notes_on_the_results": {"notes": ["The plasma frequency is 5.25 eV along a, 4.65 along b and 3.98 along c, with a root mean square of 4.66. On their own k-mesh, these sums have 0.30 states per eV and atom at the Fermi level.", "The resistivity times λ is 14.0 × 10⁻¹⁶ Ω m² along a, 18.2 along b and 24.4 along c, with a harmonic mean of 17.9."]}, "run_times": {"this_property": ["r²SCAN single point with band energies, 3 runs (5 atoms, 576 k-points): from 17 s (bands at 115 k-points) to 26 s (bands at 320 k-points) on 4 vCPUs (AMD EPYC), summing to 67 s.", "BoltzTraP2, band interpolation and Boltzmann transport, 2 runs (5 atoms, 3 bands): 7 s (115 irreducible k-points) and 7 s (298 irreducible k-points) on 4 vCPUs (AMD EPYC).", "Together these used 5.4 vCPU-minutes."]}}